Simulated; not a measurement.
{"series": "The 180° wall on (21-30), an IDB* with a kink every 2½ cells, whose step moves those kinks, in AlN with about 25% of its Al replaced, in arrangement 1", "what_changes": "the guests", "about": "These values are gathered from the members' own records, and the series may have further members that aren't given here. A pair of members is compared in the methods that have both. The methods disagree on it if two put it in opposite orders, each by more than any stated margin, and it's otherwise too close to tell if one is within that margin. Signs are counted likewise. A percentage is null where the mean size is within the margin. Agreement between methods doesn't show that they're right.", "quantities": [{"quantity": "the wall's energy, in mJ/m²", "methods_and_checks": ["Plane-wave PAW DFT at 0 K in the DFT code. The structures are r²SCAN+rVV10's, and the other methods are single points on those, scaled to their own lattices. No directly measured wall energy was found to check these against."], "members": [{"member": "Ga", "r²SCAN+rVV10": 320.0, "r²SCAN": 304.0, "PBEsol": 310.0, "LDA": 328.0, "HSE06": 305.0}, {"member": "Sc", "r²SCAN+rVV10": 238.0, "r²SCAN": 227.0, "PBEsol": 223.0, "LDA": 235.0, "HSE06": 225.0}, {"member": "Y", "r²SCAN+rVV10": 223.0, "r²SCAN": 214.0, "PBEsol": 208.0, "LDA": 219.0, "HSE06": 209.0}], "agreement": {"margin": 10.0, "all methods": {"on_each_member's_sign": {"agree": 3, "disagree": 0}, "on_each_pair's_order": {"agree": 3, "disagree": 0}}, "r²SCAN against r²SCAN+rVV10": {"on_each_member's_sign": {"agree": 3, "disagree": 0}, "on_each_pair's_order": {"agree": 3, "disagree": 0}, "mean_difference": -12.0, "mean_absolute_difference_as_percent_of_the_mean_size": 4.6, "mean_absolute_difference_in_changes_between_members_as_percent_of_their_mean_size": 7.2}, "PBEsol against r²SCAN+rVV10": {"on_each_member's_sign": {"agree": 3, "disagree": 0}, "on_each_pair's_order": {"agree": 3, "disagree": 0}, "mean_difference": -13.3, "mean_absolute_difference_as_percent_of_the_mean_size": 5.1, "mean_absolute_difference_in_changes_between_members_as_percent_of_their_mean_size": 5.2}, "LDA against r²SCAN+rVV10": {"on_each_member's_sign": {"agree": 3, "disagree": 0}, "on_each_pair's_order": {"agree": 3, "disagree": 0}, "mean_difference": 0.333, "mean_absolute_difference_as_percent_of_the_mean_size": 1.9, "mean_absolute_difference_in_changes_between_members_as_percent_of_their_mean_size": 12.4}, "HSE06 against r²SCAN+rVV10": {"on_each_member's_sign": {"agree": 3, "disagree": 0}, "on_each_pair's_order": {"agree": 3, "disagree": 0}, "mean_difference": -14.0, "mean_absolute_difference_as_percent_of_the_mean_size": 5.4, "mean_absolute_difference_in_changes_between_members_as_percent_of_their_mean_size": 2.1}}}]}